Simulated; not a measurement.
{"formula": "K2EuSi4O10", "space_group": "P-1", "property": "magnetic ground state among collinear orders", "method": {"name": "r²SCAN", "program": "dft", "known_error": "On compounds whose moments are Eu's in our tests, it told rightly whether a magnet has a net moment or is an antiferromagnet in 40 of 65, gave a net moment to 25 of the 51 antiferromagnets, and gave moments to all 6 that have no magnetic order. Its competing phases and elements may have used any of our builds. Put on one zero, their energies agreed within 0.13 meV per atom in nine of ten, but about one magnetic run in fifty ended in another state."}, "notes": ["The moments are spins alone, and a site's is that within a sphere whose radius is about 0.4 of its atom's shortest bond.", "r²SCAN can make the volume of a compound of divalent Eu 5% too small.", "r²SCAN puts europium's filled 4f states too high, so the real gap may be much wider than r²SCAN's."], "caution": "Some of these results are doubtful; see the notes after them.", "structure": {"cell": {"a": 7.097, "b": 8.611, "c": 10.418, "alpha": 104.72, "beta": 99.82, "gamma": 114.15}, "sites": [["K", "2i", 0.1543, 0.3269, 0.0037], ["K", "2i", 0.1988, 0.6761, 0.4273], ["Eu", "2i", 0.2665, 0.2164, 0.5985], ["Si", "2i", 0.1245, 0.8804, 0.7404], ["Si", "2i", 0.2828, 0.6241, 0.8179], ["Si", "2i", 0.3132, 0.1466, 0.2486], ["Si", "2i", 0.4007, 0.8184, 0.1394], ["O", "2i", 0.0716, 0.1324, 0.192], ["O", "2i", 0.0848, 0.9051, 0.5934], ["O", "2i", 0.1441, 0.6927, 0.723], ["O", "2i", 0.1787, 0.4097, 0.7536], ["O", "2i", 0.265, 0.686, 0.9755], ["O", "2i", 0.2763, 0.9393, 0.177], ["O", "2i", 0.3502, 0.0498, 0.8556], ["O", "2i", 0.4146, 0.2283, 0.4124], ["O", "2i", 0.3952, 0.6993, 0.2332], ["O", "2i", 0.4606, 0.2717, 0.1715]], "relaxed_in": "r²SCAN", "starting_structure": "a guess, made by putting other elements into another crystal's structure, and relaxing or resizing it with learned potentials"}, "values": {"magnetic_order": "antiferromagnetic", "kind_of_order_is_decided_in_this_method": false, "net_moment_μB_per_formula_unit": 0.0, "site_moments_μB": {"Eu": [6.64, -6.64]}, "list_of_orders": [{"order": "the ground state's order (spins opposed in none of the Eu–Eu pairs at 3.79 Å, all at 5.76 Å, all at 6.13 Å and all at 7.83 Å)", "energy_meV_per_magnetic_atom": -1.0}, {"order": "spins opposed in none of the Eu–Eu pairs at 3.79 Å, all at 5.76 Å, all at 6.13 Å and none at 7.83 Å", "energy_meV_per_magnetic_atom": -1.0}, {"order": "spins opposed in none of the Eu–Eu pairs at 3.79 Å, none at 5.76 Å, all at 6.13 Å and all at 7.83 Å", "energy_meV_per_magnetic_atom": -0.8}, {"order": "spins opposed in none of the Eu–Eu pairs at 3.79 Å, none at 5.76 Å, all at 6.13 Å and none at 7.83 Å", "energy_meV_per_magnetic_atom": -0.8}, {"order": "parallel spins", "energy_meV_per_magnetic_atom": 0}, {"order": "spins opposed in all of the Eu–Eu pairs at 3.79 Å, all at 5.76 Å, all at 6.13 Å and all at 7.83 Å", "energy_meV_per_magnetic_atom": 1.2}]}, "ground_state": {"method": "r²SCAN", "program": "dft", "energy_above_hull_meV_per_atom": 0}, "notes_on_the_results": {"notes": ["By their coarse meshes of k-points, the list's energies can be several meV off.", "The magnetic order is undecided, since the lowest states are too close to rank with confidence. One of them has a net moment of 7.0 μB per formula unit, and the values are for another. Spins are parallel out to 3.79 Å, and opposed in all of the Eu–Eu pairs at 5.76 Å and in all at 6.13 Å. The spins form (100) layers 2.9 to 3.3 Å apart, two up and two down.", "This is the lowest state found from 16 collinear starts. The list's distances and energies, per Eu, are from rougher runs with fewer k-points, on the structure relaxed from parallel spins. With the full k-points, and relaxed only where that promised a gain, this state lies 1.0 meV per Eu below parallel spins. Relaxing this order promised next to no gain, so its structure is the one to which the parallel start relaxed. The list leaves out further states, from −0.8 up."]}}